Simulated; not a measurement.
{"series": "Covers on the 0.61 nm (111) film of CoSi2 (fluorite) with both faces ending in Si that, as cut, lies 0.77 Å above the next layer, of Co", "what_changes": "the element on its upper face, at 8.2 atoms per nm²", "about": "These values are gathered from the members' own records, and the series may have further members that aren't given here. A pair of members is compared in the methods that have both. The methods disagree on it if two put it in opposite orders, each by more than any stated margin, and it's otherwise too close to tell if one is within that margin. Signs are counted likewise. A percentage is null where the mean size is within the margin. Agreement between methods doesn't show that they're right.", "quantities": [{"quantity": "the change in the ballistic conductance along [10-1], in % of the bare film's", "methods_and_checks": ["Plane-wave DFT in VASP, for perfect, free-standing cuts through the crystal, relaxed in r²SCAN, and scaled to each other method's lattice. The cover has one atom in each repeat of the bare film, or 8.2 per nm². It's perfectly ordered, so it changes the bands but scatters nothing. Its atoms lie 3.8 Å apart, in rows that are 3.3 Å apart and run at 60° to [10-1] and 30° to [1-21]. Sizes are nominal. The ballistic conductance counts the open channels at 300 K, and isn't a resistivity. It hasn't been checked against measurements."], "members": [{"member": "Cl", "r²SCAN": -51.0, "PBEsol": -52.0, "RPBE": -51.0}, {"member": "F", "note": "In r²SCAN, PBEsol and RPBE the chemical potential is over 0.05 eV from the self-consistent run's Fermi level, so that run's k-points or smearing may be too coarse, and the work function may be as far off.", "r²SCAN": -47.0, "PBEsol": -46.0, "RPBE": -45.0}, {"member": "H", "r²SCAN": -48.0, "PBEsol": -48.0, "RPBE": -47.0}, {"member": "N", "note": "In r²SCAN the cover is unstable to its molecules at this coverage.", "r²SCAN": -39.0, "PBEsol": -39.0, "RPBE": -39.0}, {"member": "O", "r²SCAN": -29.0, "PBEsol": -29.0, "RPBE": -28.0}], "agreement": {"margin": 3.0, "all methods": {"on_each_member's_sign": {"agree": 5, "disagree": 0}, "on_each_pair's_order": {"agree": 8, "disagree": 0, "too_close_to_tell": 2}}, "PBEsol against r²SCAN": {"on_each_member's_sign": {"agree": 5, "disagree": 0}, "on_each_pair's_order": {"agree": 8, "disagree": 0, "too_close_to_tell": 2}, "mean_difference": 0.0, "mean_absolute_difference_as_percent_of_the_mean_size": 0.9, "mean_absolute_difference_in_changes_between_members_as_percent_of_their_mean_size": 7.5}, "RPBE against r²SCAN": {"on_each_member's_sign": {"agree": 5, "disagree": 0}, "on_each_pair's_order": {"agree": 8, "disagree": 0, "too_close_to_tell": 2}, "mean_difference": 0.8, "mean_absolute_difference_as_percent_of_the_mean_size": 1.9, "mean_absolute_difference_in_changes_between_members_as_percent_of_their_mean_size": 9.4}}}, {"quantity": "the change in the ballistic conductance along [1-21], in % of the bare film's", "methods_and_checks": ["Plane-wave DFT in VASP, for perfect, free-standing cuts through the crystal, relaxed in r²SCAN, and scaled to each other method's lattice. The cover has one atom in each repeat of the bare film, or 8.2 per nm². It's perfectly ordered, so it changes the bands but scatters nothing. Its atoms lie 3.8 Å apart, in rows that are 3.3 Å apart and run at 60° to [10-1] and 30° to [1-21]. Sizes are nominal. The ballistic conductance counts the open channels at 300 K, and isn't a resistivity. It hasn't been checked against measurements."], "members": [{"member": "Cl", "r²SCAN": -48.0, "PBEsol": -48.0, "RPBE": -47.0}, {"member": "F", "note": "In r²SCAN, PBEsol and RPBE the chemical potential is over 0.05 eV from the self-consistent run's Fermi level, so that run's k-points or smearing may be too coarse, and the work function may be as far off.", "r²SCAN": -46.0, "PBEsol": -45.0, "RPBE": -45.0}, {"member": "H", "r²SCAN": -49.0, "PBEsol": -49.0, "RPBE": -48.0}, {"member": "N", "note": "In r²SCAN the cover is unstable to its molecules at this coverage.", "r²SCAN": -35.0, "PBEsol": -35.0, "RPBE": -34.0}, {"member": "O", "r²SCAN": -14.0, "PBEsol": -14.0, "RPBE": -14.0}], "agreement": {"margin": 3.0, "all methods": {"on_each_member's_sign": {"agree": 5, "disagree": 0}, "on_each_pair's_order": {"agree": 7, "disagree": 0, "too_close_to_tell": 3}}, "PBEsol against r²SCAN": {"on_each_member's_sign": {"agree": 5, "disagree": 0}, "on_each_pair's_order": {"agree": 7, "disagree": 0, "too_close_to_tell": 3}, "mean_difference": 0.2, "mean_absolute_difference_as_percent_of_the_mean_size": 0.5, "mean_absolute_difference_in_changes_between_members_as_percent_of_their_mean_size": 2.4}, "RPBE against r²SCAN": {"on_each_member's_sign": {"agree": 5, "disagree": 0}, "on_each_pair's_order": {"agree": 7, "disagree": 0, "too_close_to_tell": 3}, "mean_difference": 0.8, "mean_absolute_difference_as_percent_of_the_mean_size": 2.1, "mean_absolute_difference_in_changes_between_members_as_percent_of_their_mean_size": 2.4}}}]}